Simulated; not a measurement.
{"formula": "Ra2SeS", "space_group": "R-3m", "property": "orbital make-up of the electronic states", "method": {"name": "r²SCAN+rVV10, with Löwdin's projections of the states", "program": "our DFT code", "known_error": "In our tests on 61 crystals, our DFT code and VASP agreed within 0.05 eV on a centre and 1 point on a share nine times in ten, but another choice of orbitals often changes a share by 10 to 60% of itself, and typically moves a centre by 0.1 eV, or by 0.3 for an early metal's d and 0.7 for a metal's p."}, "notes": ["Our DFT code projects the states on free atoms' orbitals, made orthogonal by Löwdin's method, and our own script averages over energy, so counts and shares are approximate.", "A shell's centre is the mean energy of the middle 80% of its filled states, over all its element's atoms, and its marks are the means around their 10% and 90% points. Its count includes its share of the bonds, so a formally empty shell has one too.", "Energies are from the valence-band top, and states are counted down to −17 eV. A shell may have gaps between its marks, so its centre is a mean and needn't be a level. Weight in a distant band can pull a mark far out, and the centre too.", "The shares of the highest filled and the lowest empty state are means over any states that are degenerate with them. Those within 0.3 eV can differ, since a flatter band nearby can outweigh that state.", "The rest of the states lies in shells that aren't named, such as most elements' outer s, or in no orbital, as between the atoms. Most metals' empty p shells aren't projected on, so their neighbours' counts and shares take in part of that weight.", "The empty d shell of Ra is projected on for the shares, and not for the counts.", "The d shell of Ra is wide enough to take in part of the neighbours' states, so its weight in the filled states can be too high.", "These states are calculated without spin–orbit coupling, which would split Se 4p.", "The remaining notes are on the crystal's structure and ground state.", "Nearly all the compounds of Ra from which the hull is built are copies of like elements' compounds, so a missing competing phase is likelier than usual.", "The gap in r²SCAN+rVV10 is typically 20 to 30% too narrow, by our tests.", "With spin–orbit coupling a gap in r²SCAN+rVV10 is usually too narrow, so it needn't be nearer the real one than the gap without."], "structure": {"cell": {"a": 4.732, "c": 23.197}, "sites": [["Ra", "6c", 0, 0, 0.2473], ["Se", "3a", 0, 0, 0], ["S", "3b", 0, 0, 0.5]], "relaxed_in": "r²SCAN+rVV10", "starting_structure": "a guess, made by putting other elements into another crystal's structure, with its cell estimated from like compounds, by learned potentials and a fit to DFT's volumes"}, "values": {"filled_shells": {"Se 4p": {"electrons_per_atom": 5.5, "centre_eV": -0.56, "lower_mark_eV": -1.4, "upper_mark_eV": -0.2}, "S 3p": {"electrons_per_atom": 5.5, "centre_eV": -0.79, "lower_mark_eV": -1.5, "upper_mark_eV": -0.2}}, "shares_within_0.3_eV_of_the_valence_band_top_percent": {"Se 4p": 56, "S 3p": 30, "Ra 6d": 9, "the rest": 5}, "shares_within_0.3_eV_of_the_conduction_band_bottom_percent": {"Ra 6d": 96, "Se 4p": 1, "S 3p": 1, "the rest": 2}, "shares_of_the_highest_filled_state_percent": {"Se 4p": 64, "S 3p": 31, "Ra 6d": 1, "the rest": 4}, "shares_of_the_lowest_empty_state_percent": {"Ra 6d": 99, "the rest": 1}}, "ground_state": {"method": "r²SCAN+rVV10", "program": "our DFT code", "energy_above_hull_meV_per_atom": 4, "magnetic_order": "none"}, "run_times": {"this_property": ["Our DFT code, r²SCAN+rVV10 single point with density of states, 2 runs (4 atoms, 6×6×6 k-mesh, 14×14×14 k-mesh for the density of states): 12 to 16 s each on 16 vCPUs (Intel Xeon).", "Of these, the runs added for the analysis of the shells (methods run: r²SCAN+rVV10) used 3.2 vCPU-minutes.", "Of these, the runs added for the analysis of the band edges (methods run: r²SCAN+rVV10) used 4.3 vCPU-minutes.", "A calculation may also rest on runs that weren't added for it."]}}